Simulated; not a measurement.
{"material": "amorphous Al₆₆Ta₁₄Si₁₃Sc₇ oxide", "family": "silicate, aluminate and oxynitride glasses", "design": {"Al": 66, "Mg": 0, "Sr": 0, "La": 0, "Y": 0, "Sc": 7, "Ta": 14, "Ti": 0, "nitrogen": 0}, "nominal_atomic_percent": {"Al": 24.4, "Ta": 5.18, "Si": 4.81, "Sc": 2.59, "O": 63.03}, "method": "One small cell of this glass, which a learned potential quenched from the melt. r²SCAN in the DFT code relaxed the atoms without spin, in a cell whose volume the potential had set, and HSE06 was run on the result. A gap lies between a cell's highest filled and lowest empty levels at Γ, so tail and defect states count. The formation energy is from the elements' crystals and O₂ and N₂ molecules, with no correction. The quench is many orders of magnitude faster than any real melt's, and the glass has no hydrogen or pores, so a deposited film may be denser or lighter. This composition may crystallise or unmix when it is really melted.", "check_against_measurements": "None of these values has been checked against measurements.", "atoms_in_the_cell": {"Al": 20, "O": 51, "Sc": 2, "Si": 4, "Ta": 4}, "shows_crystalline_order": false, "formation_energy_ev_per_atom": -3.098, "r2scan_gap_ev": 4.305, "hse06_gap_ev": 5.54, "relaxation": {"converged": true, "steps": 9, "energy_change_ev": -0.151, "largest_force_left_ev_per_angstrom": 0.066}, "structure_from_the_learned_potential": {"cubic_cell_side_angstrom": 10.042, "positions_angstrom": {"Al": [[7.356, 9.11, 2.172], [8.855, 7.223, 6.821], [4.456, 3.02, 1.994], [9.157, 3.603, 2.743], [3.455, 7.543, 7.158], [6.865, 1.879, 2.928], [6.382, 6.659, 5.848], [7.115, 4.648, 8.206], [9.966, 0.036, 8.002], [5.687, 0.731, 0.087], [1.645, 3.511, 3.839], [3.951, 2.834, 4.92], [6.026, 4.286, 3.864], [5.661, 5.494, 0.618], [8.742, 3.061, 5.598], [1.194, 7.632, 9.761], [1.04, 1.079, 5.484], [9.645, 3.205, 8.656], [8.738, 1.0, 0.617], [8.366, 6.557, 4.011]], "O": [[1.706, 1.412, 1.213], [3.348, 3.431, 0.621], [2.363, 6.908, 5.937], [8.892, 8.957, 7.206], [3.889, 9.234, 7.154], [1.087, 3.416, 9.508], [1.924, 8.12, 1.354], [5.893, 1.751, 8.701], [7.206, 3.288, 6.845], [9.645, 9.832, 1.523], [6.83, 5.73, 4.424], [3.18, 3.018, 3.162], [5.734, 8.48, 2.291], [0.997, 9.36, 9.26], [8.834, 5.358, 2.549], [0.239, 6.589, 7.74], [2.218, 2.359, 5.246], [8.352, 4.13, 9.251], [7.655, 3.285, 3.972], [9.873, 3.8, 6.923], [7.589, 7.861, 5.282], [6.494, 0.787, 6.247], [7.2, 6.31, 0.599], [7.37, 6.177, 7.254], [5.588, 4.435, 2.091], [9.546, 6.297, 5.331], [2.009, 5.043, 4.676], [1.355, 0.287, 7.007], [3.285, 9.697, 2.686], [2.514, 4.718, 7.427], [3.015, 1.658, 8.607], [8.378, 2.303, 1.774], [2.656, 7.561, 8.716], [9.309, 1.372, 5.844], [8.356, 7.665, 2.544], [5.428, 2.51, 3.914], [3.679, 6.919, 3.581], [4.26, 9.725, 9.956], [0.908, 0.145, 3.984], [0.905, 3.679, 2.099], [4.446, 4.653, 4.791], [4.637, 2.71, 6.625], [4.328, 6.619, 0.796], [9.279, 1.409, 8.976], [7.428, 0.287, 3.457], [5.601, 1.754, 1.529], [4.68, 6.722, 6.126], [9.994, 3.404, 4.319], [9.857, 6.817, 0.41], [7.257, 10.019, 0.581], [5.526, 4.666, 9.049]], "Sc": [[3.748, 3.524, 8.476], [7.947, 9.895, 5.445]], "Si": [[3.442, 6.007, 4.913], [6.061, 2.043, 7.111], [1.76, 3.012, 0.852], [8.607, 6.481, 1.317]], "Ta": [[1.406, 9.869, 2.204], [3.98, 7.978, 2.052], [1.032, 5.373, 6.518], [2.89, 9.895, 8.577]]}}, "structure_relaxed_by_dft": {"cubic_cell_side_angstrom": 10.042, "positions_angstrom": {"Al": [[7.467, 9.155, 2.144], [8.86, 7.21, 6.76], [4.448, 3.016, 1.999], [9.149, 3.596, 2.735], [3.45, 7.551, 7.172], [6.861, 1.875, 2.93], [6.396, 6.672, 5.843], [7.108, 4.658, 8.219], [9.978, 10.038, 8.029], [5.67, 0.728, 0.097], [1.641, 3.517, 3.818], [3.94, 2.833, 4.918], [6.016, 4.289, 3.859], [5.636, 5.526, 0.617], [8.735, 3.06, 5.584], [1.245, 7.625, 9.833], [1.046, 1.069, 5.509], [9.626, 3.192, 8.643], [8.741, 1.004, 0.607], [8.359, 6.542, 3.975]], "O": [[1.683, 1.393, 1.175], [3.338, 3.416, 0.618], [2.369, 6.897, 5.944], [8.911, 8.941, 7.189], [3.877, 9.25, 7.18], [1.064, 3.41, 9.506], [1.95, 8.129, 1.403], [5.862, 1.772, 8.714], [7.19, 3.285, 6.856], [9.576, 9.837, 1.584], [6.803, 5.753, 4.396], [3.18, 3.009, 3.176], [5.801, 8.531, 2.277], [0.994, 9.333, 9.292], [8.812, 5.338, 2.512], [0.247, 6.543, 7.664], [2.196, 2.379, 5.255], [8.342, 4.115, 9.251], [7.656, 3.295, 3.969], [9.849, 3.787, 6.915], [7.617, 7.861, 5.286], [6.498, 0.776, 6.287], [7.203, 6.31, 0.559], [7.384, 6.162, 7.238], [5.567, 4.441, 2.087], [9.53, 6.25, 5.286], [2.02, 5.073, 4.619], [1.352, 0.276, 7.033], [3.277, 9.75, 2.705], [2.475, 4.669, 7.426], [3.027, 1.657, 8.599], [8.36, 2.314, 1.762], [2.657, 7.575, 8.73], [9.296, 1.37, 5.805], [8.373, 7.646, 2.517], [5.428, 2.523, 3.919], [3.752, 6.968, 3.62], [4.247, 9.702, 10.004], [0.922, 0.122, 4.005], [0.907, 3.658, 2.091], [4.446, 4.658, 4.816], [4.626, 2.696, 6.63], [4.333, 6.667, 0.833], [9.286, 1.394, 8.968], [7.454, 0.296, 3.476], [5.592, 1.749, 1.542], [4.701, 6.744, 6.166], [9.991, 3.432, 4.313], [9.868, 6.789, 0.382], [7.254, 10.04, 0.549], [5.503, 4.688, 9.04]], "Sc": [[3.735, 3.494, 8.476], [7.939, 9.907, 5.465]], "Si": [[3.447, 6.021, 4.913], [6.054, 2.049, 7.125], [1.751, 2.998, 0.836], [8.611, 6.461, 1.292]], "Ta": [[1.413, 9.876, 2.227], [4.042, 8.048, 2.084], [1.026, 5.341, 6.465], [2.883, 9.884, 8.611]]}}, "run_times": ["a learned potential's quench at 7 K/ps in LAMMPS, 4 melts to a run, 4 runs (397 to 398 atoms): 3,695 to 3,831 s each on 4 vCPUs (AMD EPYC).", "a learned potential's quench of 6 small cells in LAMMPS (81 atoms): 283 s on 4 vCPUs (AMD EPYC).", "r²SCAN relaxation, 6 runs (79 to 81 atoms): 31 to 58 s each on 16 vCPUs (Intel Xeon).", "r²SCAN single point, 6 runs (79 to 81 atoms): 10 to 15 s each on 16 vCPUs (Intel Xeon).", "HSE06 single point, 6 runs (79 to 81 atoms): 21 to 57 s each on 16 vCPUs (Intel Xeon)."]}